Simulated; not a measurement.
{"formula": "CaAlSiN3", "space_group": "P2_1", "property": "lattice thermal conductivity", "of": {"temperature_K": 300}, "method": {"name": "the phonons' Boltzmann equation with three-phonon, four-phonon and isotope scattering, and wave-like tunnelling between branches, on forces from r²SCAN", "program": "The DFT code, phono3py 4.13 and FourPhonon 1.3, with our own scripts for the force constants", "known_error": "In our test of r²SCAN near 300 K on 44 crystals that are bonded in three dimensions, it lay typically 13% above single crystals' measured values and 50% above polycrystals', and one in ten was off by a factor of 2."}, "notes": ["The conductivity is a mean over directions, for the perfect lattice as it is at 0 K, whether or not that survives to this temperature.", "The force constants were fitted to the forces in 142 randomly displaced supercells, with Born charges found by perturbation theory with r²SCAN.", "The strongest bonds set the cubic forces' share, which says little of a loosely held atom.", "The carriers' medians are weighted by the heat that each mode carries, and that of the free path needn't be the product of the other two. These medians follow whichever modes still carry the heat, so more scattering can raise them.", "Branches are counted from the lowest at each wavevector.", "The phonons' mesh has 729 wavevectors, and a listed mode's share of the heat is that of all its equivalent wavevectors together. The modes nearest Γ also stand for the longer waves that the mesh misses, so their shares, and those of the lowest frequencies, depend on the mesh.", "Tunnelling between branches is in the conductivity, and is left out of the shares of the heat and of the medians.", "The crystal is taken as perfectly ordered, and any mixing of its elements on one kind of site, as in a solid solution, would usually lower the conductivity, and greatly if their masses differ widely.", "An element's sites are numbered in the order in which the structure lists them.", "Wavevectors q are in the reciprocal axes of the conventional cell.", "The remaining notes are on the crystal's structure and ground state.", "The gap in r²SCAN is typically 20 to 30% too narrow, by our tests."], "values": {"conductivity_W_per_m_K": 22, "conductivity_by_axis_W_per_m_K": {"a": 20, "b": 24, "c": 21}, "principal_conductivities_W_per_m_K": [19, 22, 24], "isotopically_pure_conductivity_W_per_m_K": 22, "conductivity_in_100_nm_grains_W_per_m_K": 9.1, "conductivity_by_axis_within_one_100_nm_grain_W_per_m_K": {"a": 8.0, "b": 11, "c": 8.8}, "frequency_below_which_heat_is_carried_in_100_nm_grains_cm-1": {"50%": 133, "90%": 417}, "percent_of_heat_by_the_lowest_three_branches_in_100_nm_grains": 61, "lattice_thermal_diffusivity_mm2_per_s": 9.5, "isochoric_heat_capacity_MJ_per_m3_K": 2.27, "heat_carriers": {"median_free_path_nm": 210, "median_speed_km_per_s": 5.2, "median_lifetime_ps": 26, "percent_of_heat_capacity_that_carries_half_the_heat": 0.32}, "frequency_below_which_heat_is_carried_cm-1": {"50%": 77, "90%": 303}, "percent_of_heat_by_frequency_cm-1": {"0 to 50": 26, "50 to 100": 35, "100 to 150": 20, "150 to 200": 3, "200 to 250": 2, "250 to 300": 3, "300 to 350": 3, "350 to 400": 2, "over 400": 5}, "percent_of_heat_by_branch": {"1": 32, "2": 31, "3": 20, "4": 1, "5": 1, "6": 1, "7 to 36": 14}, "modes_that_carry_the_most_heat": [{"branch": 2, "at": "q = (0, 1/9, 0)", "equivalent_wavevectors": 2, "frequency_cm-1": 45, "speed_km_per_s": 6.0, "lifetime_ps": 190, "percent_of_heat": 4.9}, {"branch": 2, "at": "q = (1/9, 0, −1/9)", "equivalent_wavevectors": 2, "frequency_cm-1": 46, "speed_km_per_s": 6.0, "lifetime_ps": 170, "percent_of_heat": 4.2}, {"branch": 1, "at": "q = (0, 1/9, 0)", "equivalent_wavevectors": 2, "frequency_cm-1": 38, "speed_km_per_s": 5.0, "lifetime_ps": 200, "percent_of_heat": 3.7}, {"branch": 2, "at": "q = (1/9, 0, 0)", "equivalent_wavevectors": 2, "frequency_cm-1": 43, "speed_km_per_s": 5.7, "lifetime_ps": 160, "percent_of_heat": 3.5}, {"branch": 2, "at": "q = (0, 0, 1/9)", "equivalent_wavevectors": 2, "frequency_cm-1": 39, "speed_km_per_s": 5.1, "lifetime_ps": 190, "percent_of_heat": 3.3}, {"branch": 1, "at": "q = (1/9, 1/9, 0)", "equivalent_wavevectors": 4, "frequency_cm-1": 56, "speed_km_per_s": 5.4, "lifetime_ps": 74, "percent_of_heat": 2.6}, {"branch": 3, "at": "q = (1/9, 0, −1/9)", "equivalent_wavevectors": 2, "frequency_cm-1": 70, "speed_km_per_s": 9.0, "lifetime_ps": 47, "percent_of_heat": 2.5}, {"branch": 1, "at": "q = (1/9, 0, −1/9)", "equivalent_wavevectors": 2, "frequency_cm-1": 41, "speed_km_per_s": 5.4, "lifetime_ps": 120, "percent_of_heat": 2.4}], "heat_capacity_weighted_anharmonic_linewidth_percent_of_frequency": 0.84, "cubic_forces_at_classical_thermal_displacements_percent_of_harmonic": 12, "four_phonon_percent_of_heat_carrying_phonons_scattering": 3, "tunnelling_percent_of_conductivity": 1}, "structure": {"cell": {"a": 5.648, "b": 5.043, "c": 5.662, "beta": 119.6}, "sites": [["Ca", "2a", 0.1905, 0, 0.0059], ["Al", "2a", 0.1683, 0.4686, 0.6528], ["Si", "2a", 0.4833, 0.9722, 0.6499], ["N", "2a", 0.1739, 0.1059, 0.5836], ["N", "2a", 0.2604, 0.5061, 0.0166], ["N", "2a", 0.4213, 0.6305, 0.5672]], "relaxed_in": "r²SCAN", "starting_structure": "a guess, made by putting other elements into another crystal's structure, and relaxing or resizing it with learned potentials"}, "ground_state": {"method": "r²SCAN", "program": "dft", "energy_above_hull_meV_per_atom": 0, "magnetic_order": "none"}, "notes_on_the_results": {"notes": ["The direction of the lowest principal value lies 16° from the normal to b and c.", "The conductivity would be 3% higher without four-phonon scattering, and unchanged in the relaxation-time approximation.", "Our own correction for the longest sound waves, which phono3py's mesh samples poorly, gives 21% of the conductivity.", "The grains' walls are taken to scatter every phonon. The conductivity in grains includes 0.32 W/(m K) of tunnelling, which was calculated again with the walls' scattering added to the modes' widths. The values by axis within one grain include tunnelling.", "By the fitted force constants, the lowest optical mode at Γ is 184 cm⁻¹, with 79% of its kinetic energy on Ca and 12% on N; and the lowest mode of the waves that double the cell, at q = (0, 0, 1/2), is 52 cm⁻¹, with 35% of its kinetic energy on Ca, 35% on N (17% on N3 and 15% on N1), 15% on Si and 14% on Al. A mode can be low because its atoms are heavy, so these shares needn't show which atom is held most loosely.", "A separate calculation of its harmonic spectrum, by frozen waves, found no imaginary mode at its own wavevectors."]}, "run_times": {"this_property": ["Drawing of randomly displaced supercells: 2 s on 4 vCPUs (AMD EPYC).", "r²SCAN single point, 82 runs: from 10 s (36 atoms, 9 k-points) to 35 s (60 atoms, 6 k-points) on 4 vCPUs (AMD EPYC), summing to 25 min.", "r²SCAN single point, 64 runs: from 8 s (60 atoms, 2×2×2 k-mesh) to 15 s (60 atoms, 12 k-points) on 16 vCPUs (AMD EPYC), summing to 12 min.", "r²SCAN DFPT permittivity and Born charges with their ground state (12 atoms, 64 k-points, further k-points of its own for the field's response): 9 s on 16 vCPUs (AMD EPYC).", "phono3py and FourPhonon, phonon Boltzmann transport with three-phonon scattering and randomly sampled four-phonon processes, after a fit of force constants to given forces (12 atoms, 729 three-phonon q-points): 7.4 min on 16 vCPUs (AMD EPYC).", "Together these used 6.8 vCPU-hours."]}}